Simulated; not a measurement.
{"property": "binding of a point defect to a dislocation", "host": "Rh", "host_structure": "fcc", "dislocation": "1/2⟨110⟩ 60° dislocation", "burgers_vector": "1/2⟨110⟩, 2.67 Å long", "line": "⟨110⟩", "glide_plane": "{111}", "defect": "V in place of Rh", "series": ["Substitutes for Rh, and its vacancy, at the 1/2⟨110⟩ 60° dislocation in Rh, by defect", "V in place of Rh at the dislocations of Rh, by dislocation", "Substitutional V at the 1/2⟨110⟩ 60° dislocation in fcc elements, by host"], "definition": "The defect's energy in the perfect crystal less that at its best place found at the core, each over the same cell without it, so that a positive value means attraction. The defect is defined by the atoms added and removed, and may take any shape.", "cell": "A periodic cell of 630 atoms, 8.0 Å long along the line, has two straight dislocations of opposite sign. Each lies 24 Å from the nearest other, and the cell was strained to cancel its mean normal stresses across the line, which leaves shear stresses of up to 1.8 GPa. Like dislocations repeat every 41 Å on a glide plane, which makes a split or spread core narrower than a lone one. One dislocation takes the defect.", "method": "Plane-wave PAW DFT in our DFT code, at 0 K, with no vibrations or spin–orbit coupling. Every run has a cutoff of 330 eV (the middle of its fade, and below the program's default for many elements), with our DFT code's larger frozen core for Rh, and Gaussian smearing of 0.25 eV. PBEsol relaxed the structures, at its own lattice. The values in r²SCAN and RPBE are single points on those, scaled to each one's own volume. Each supercell's energy follows our DFT code's search for lower electronic states, magnetic ones included. The reference is a perfect supercell of 243 atoms with the same length along the line. Forces are under 0.02 eV/Å, with the atoms over 11 Å across the line from the defect held, on a 1×1×2 k-mesh that is shifted by a quarter step. Half-shifted meshes of 2×3×8 and 3×3×8 in the two cells, run from the same moments with no new search, change PBEsol's binding by -0.02 eV, which is added to each method's value. They also decide between places within 0.08 eV.", "search": "At the core the learned potential PET-OMat made 42 relaxations, from unlike sites and from random leaps. DFT relaxed 6 structures: the lowest of those and some sites picked for their strain or bonding. The perfect crystal was searched likewise, with 1 in DFT.", "known_errors": "This kind of calculation narrowly missed its check against measurements. r²SCAN gave 9 of 13 bindings within a factor of 1.5 (median error 18%), while H in Al, N in Fe, O in Ta and Ag in Al were 36 to 70% too weak. Differences between like cases had 13 of 16 signs right, but a median error of 53%, where 50% was allowed. That covers only the hosts Al, Fe, Ni, Cu, Ag, Ta and W. In a test with embedded-atom potentials, this cell bound a vacancy 15% more strongly in Al and 26% more strongly in Cu than a cell over twice as wide. In 5 DFT repeats, a line at least half as long again changed the binding by 0.015 eV (3%) on average. In 11 random cases, a search twice as wide and from another seed changed none by over 0.03 eV (3%). On nine bindings in Al, Cu, Mo and W, eight of them in smaller cells, r²SCAN in VASP differed by 0.012 eV (2%) on average, and by at most 0.035 eV (9%). On 27 in Al, Nb and Ta it differed by 0.029 eV (4%) on average, and most for Fe, whose moments differed too: by 0.12 eV (14%) in Ta, and by 0.23 eV in Nb, where our DFT code found no binding. In 58 tests of r²SCAN, PBEsol and RPBE on small cells, these settings gave forces within 0.5% of those at 600 eV with the default cores.", "binding_energy_eV": {"PBEsol": 0.15, "r²SCAN": 0.15, "RPBE": 0.12}, "agreement": "All find attraction. They span 0.03 eV, or 21% of their mean size.", "by_place": {"about": "PBEsol's binding at each unlike place that it relaxed, on the relaxations' mesh, plus the finer meshes' change of the best place's binding. So the other rows can be 0.1 eV off.", "columns": ["x from the core's middle (Å)", "y", "the clean site's volume (% over the crystal's)", "nearest atoms", "binding (eV)"], "rows": [[1.5, -0.8, -1.4, "12 Rh at 2.51–2.78 Å", 0.15], [2.3, -3.1, -2.3, "12 Rh at 2.54–2.70 Å", 0.14], [-4.4, -3.1, -3.2, "12 Rh at 2.56–2.69 Å", 0.11], [6.0, -0.9, -0.8, "11 Rh at 2.47–2.72 Å", 0.02], [-2.6, 1.3, 7.3, "12 Rh at 2.54–2.90 Å", 0.02], [3.1, -11.9, -0.2, "12 Rh at 2.63–2.66 Å", 0.01, "between the dislocations"]]}, "structures_in_PBEsol": {"about": "Of the main states. Atoms are given in Å from the guest, with z along the line, and at the core y normal to {111}. The crystal's nearest neighbours are 2.67 Å apart. A Löwdin charge depends on its basis, and suits only a comparison of the two places.", "clean_core": {"atoms_unlike_the_crystal's_by_common_neighbour_analysis_in_2.67_ang_of_line": {"hcp": 7, "other": 3}}, "at_the_core": {"ang_from_the_core's_middle": 1.7, "side": "the extra half-plane's (compressed)", "clean_site's_Voronoi_volume_percent_over_the_crystal's": -1.4, "nearest_atoms": "12 Rh at 2.51–2.78 Å", "ang_off_its_site": 0.06, "host_atoms_that_moved_over_0.3_bonds": 0, "Lowdin_charge_e": 0.38, "moment_added_to_the_cell_muB": 0.0, "atoms": ["V 0.00 0.00 0.00", "Rh 0.72 2.11 -1.14", "Rh 2.21 -0.06 1.20", "Rh -2.19 -0.10 -1.28", "Rh -2.20 -0.11 1.36", "Rh 0.01 -0.07 2.62", "Rh 2.23 -0.06 -1.43", "Rh -0.01 -0.04 -2.65", "Rh 0.78 -2.24 1.19", "Rh -1.43 -2.27 -0.07", "Rh -1.70 2.11 0.16", "Rh 0.73 2.13 1.53", "Rh 0.78 -2.23 -1.45", "Rh -1.71 2.13 -2.52", "Rh -1.44 -2.30 2.60", "Rh 3.03 -2.24 -0.20", "Rh -1.44 -2.29 -2.74", "Rh 3.17 2.20 0.33", "Rh -1.70 2.12 2.83"]}, "in_the_perfect_crystal": {"nearest_atoms": "12 Rh at 2.63–2.65 Å", "ang_off_its_site": 0.0, "host_atoms_that_moved_over_0.3_bonds": 0, "Lowdin_charge_e": 0.4, "moment_added_to_the_cell_muB": 0.0, "atoms": ["V 0.00 0.00 0.00", "Rh 0.00 0.00 -2.63", "Rh 0.00 0.00 2.63", "Rh -1.53 -2.16 0.00", "Rh 1.53 2.16 0.00", "Rh 0.77 -2.16 -1.32", "Rh 0.76 -2.16 1.32", "Rh -2.29 0.00 -1.32", "Rh 2.29 0.00 -1.32", "Rh 2.29 0.00 1.32", "Rh -0.76 2.16 -1.32", "Rh -2.29 0.00 1.32", "Rh -0.77 2.16 1.32", "Rh -1.54 -2.18 -2.67", "Rh 1.54 2.18 2.67", "Rh -1.54 -2.18 2.68", "Rh 1.54 2.18 -2.67", "Rh 3.09 -2.18 0.00", "Rh -3.08 2.18 0.00"]}}, "run_times": ["PBEsol relaxation of the host alone in the dipole's cell, with a search for lower electronic states, in our DFT code (630 atoms): 153 s on one H200.", "a search of a defect's sites and shapes, with the learned potential PET-OMat, 2 runs (243 to 630 atoms): 58 to 87 s each on 16 vCPUs (AMD EPYC, Intel Xeon).", "PBEsol relaxation of the defect in the dipole's cell, with a search for lower electronic states, in our DFT code, 6 runs (630 atoms): 144 to 153 s each on one H200.", "PBEsol single point of the host alone in the dipole's cell, on a finer mesh, in our DFT code (630 atoms): 138 s on one H200.", "PBEsol single point of the defect in the dipole's cell, on a finer mesh, in our DFT code, 2 runs (630 atoms): 137 to 138 s each on one H200.", "PBEsol single point of the defect in the dipole's cell, on a finer mesh, in our DFT code (630 atoms): 206 s on one H100.", "r²SCAN single point of the defect in the dipole's cell, with a search for lower electronic states, in our DFT code (630 atoms): 247 s on one H200.", "r²SCAN single point of the host alone in the dipole's cell, with a search for lower electronic states, in our DFT code (630 atoms): 235 s on one H200.", "RPBE single point of the defect in the dipole's cell, with a search for lower electronic states, in our DFT code (630 atoms): 150 s on one H100.", "RPBE single point of the host alone in the dipole's cell, with a search for lower electronic states, in our DFT code (630 atoms): 135 s on one H200.", "PBEsol relaxation of the host alone in the perfect supercell, with a search for lower electronic states, in our DFT code (243 atoms): 627 s on 16 vCPUs (AMD EPYC).", "PBEsol relaxation of the defect in the perfect supercell, with a search for lower electronic states, in our DFT code (243 atoms): 757 s on 16 vCPUs (Intel Xeon).", "PBEsol single point of the host alone in the perfect supercell, on a finer mesh, in our DFT code (243 atoms): 26 s on one H100.", "PBEsol single point of the defect in the perfect supercell, on a finer mesh, in our DFT code (243 atoms): 26 s on one H200.", "r²SCAN single point of the defect in the perfect supercell, with a search for lower electronic states, in our DFT code (243 atoms): 2,008 s on 16 vCPUs (AMD EPYC).", "r²SCAN single point of the host alone in the perfect supercell, with a search for lower electronic states, in our DFT code (243 atoms): 1,103 s on 16 vCPUs (AMD EPYC).", "RPBE single point of the defect in the perfect supercell, with a search for lower electronic states, in our DFT code (243 atoms): 1,124 s on 16 vCPUs (AMD EPYC).", "RPBE single point of the host alone in the perfect supercell, with a search for lower electronic states, in our DFT code (243 atoms): 514 s on 16 vCPUs (AMD EPYC)."]}